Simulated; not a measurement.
{"series": "Ordered monolayers: R = 1H,1H,2H,2H-perfluorohexyl; bare Ni(111); 2.40 molecules per nm²", "what_changes": "the head", "about": "These values are gathered from the members' own records, and the series may have further members that aren't given here. A pair of members is compared in the methods that have both. The methods disagree on it if two put it in opposite orders, each by more than any stated margin, and it's otherwise too close to tell if one is within that margin. Signs are counted likewise. A percentage is null where the mean size is within the margin. Agreement between methods doesn't show that they're right.", "quantities": [{"quantity": "the energy of the equation, per molecule, in eV", "methods_and_checks": ["Plane-wave PAW DFT in VASP 6.6.1, at 0 K with no vibrations. rev-vdW-DF2 relaxed the structures, and r²SCAN+rVV10, optB88-vdW and BEEF-vdW are single points on those. These calculations missed our marks against measured monolayers, as their changes of work function are off by 69 to 87%, mostly too negative, and their energies are unchecked. A second, harder search of 55 random layers found a packing over 0.1 eV lower for 3 of them, by up to 0.3 eV (16%). It moved their changes of work function, which depend strongly on the packing, by about 0.14 eV (12%) on average, and by up to 1.6 eV."], "members": [{"member": "R–COOH → RCOO* + ½ H₂", "rev-vdW-DF2": -1.26, "r²SCAN+rVV10": -1.65, "optB88-vdW": -1.62, "BEEF-vdW": -1.05}, {"member": "R–SH → RS* + ½ H₂", "rev-vdW-DF2": -2.14, "r²SCAN+rVV10": -2.34, "optB88-vdW": -2.33, "BEEF-vdW": -1.72}], "agreement": {"margin": 0.1, "all methods": {"on_each_member's_sign": {"agree": 2, "disagree": 0}, "on_each_pair's_order": {"agree": 1, "disagree": 0}}, "r²SCAN+rVV10 against rev-vdW-DF2": {"on_each_member's_sign": {"agree": 2, "disagree": 0}, "on_each_pair's_order": {"agree": 1, "disagree": 0}, "mean_difference": -0.295, "mean_absolute_difference_as_percent_of_the_mean_size": 17.4, "mean_absolute_difference_in_changes_between_members_as_percent_of_their_mean_size": 21.6}, "optB88-vdW against rev-vdW-DF2": {"on_each_member's_sign": {"agree": 2, "disagree": 0}, "on_each_pair's_order": {"agree": 1, "disagree": 0}, "mean_difference": -0.275, "mean_absolute_difference_as_percent_of_the_mean_size": 16.2, "mean_absolute_difference_in_changes_between_members_as_percent_of_their_mean_size": 19.3}, "BEEF-vdW against rev-vdW-DF2": {"on_each_member's_sign": {"agree": 2, "disagree": 0}, "on_each_pair's_order": {"agree": 1, "disagree": 0}, "mean_difference": 0.315, "mean_absolute_difference_as_percent_of_the_mean_size": 18.5, "mean_absolute_difference_in_changes_between_members_as_percent_of_their_mean_size": 23.9}}}, {"quantity": "the change of work function, in eV", "methods_and_checks": ["Plane-wave PAW DFT in VASP 6.6.1, at 0 K with no vibrations. rev-vdW-DF2 relaxed the structures, and r²SCAN+rVV10, optB88-vdW and BEEF-vdW are single points on those. These calculations missed our marks against measured monolayers, as their changes of work function are off by 69 to 87%, mostly too negative, and their energies are unchecked. A second, harder search of 55 random layers found a packing over 0.1 eV lower for 3 of them, by up to 0.3 eV (16%). It moved their changes of work function, which depend strongly on the packing, by about 0.14 eV (12%) on average, and by up to 1.6 eV."], "members": [{"member": "R–COOH → RCOO* + ½ H₂", "rev-vdW-DF2": 0.3, "r²SCAN+rVV10": 0.33, "optB88-vdW": 0.33, "BEEF-vdW": 0.43}, {"member": "R–SH → RS* + ½ H₂", "rev-vdW-DF2": -0.65, "r²SCAN+rVV10": -0.56, "optB88-vdW": -0.6, "BEEF-vdW": -0.5}], "agreement": {"margin": 0.3, "all methods": {"on_each_member's_sign": {"agree": 1, "disagree": 0, "too_close_to_tell": 1}, "on_each_pair's_order": {"agree": 1, "disagree": 0}}, "r²SCAN+rVV10 against rev-vdW-DF2": {"on_each_member's_sign": {"agree": 1, "disagree": 0, "too_close_to_tell": 1}, "on_each_pair's_order": {"agree": 1, "disagree": 0}, "mean_difference": 0.06, "mean_absolute_difference_as_percent_of_the_mean_size": 12.6, "mean_absolute_difference_in_changes_between_members_as_percent_of_their_mean_size": 6.3}, "optB88-vdW against rev-vdW-DF2": {"on_each_member's_sign": {"agree": 1, "disagree": 0, "too_close_to_tell": 1}, "on_each_pair's_order": {"agree": 1, "disagree": 0}, "mean_difference": 0.04, "mean_absolute_difference_as_percent_of_the_mean_size": 8.4, "mean_absolute_difference_in_changes_between_members_as_percent_of_their_mean_size": 2.1}, "BEEF-vdW against rev-vdW-DF2": {"on_each_member's_sign": {"agree": 1, "disagree": 0, "too_close_to_tell": 1}, "on_each_pair's_order": {"agree": 1, "disagree": 0}, "mean_difference": 0.14, "mean_absolute_difference_as_percent_of_the_mean_size": 29.5, "mean_absolute_difference_in_changes_between_members_as_percent_of_their_mean_size": 2.1}}}]}